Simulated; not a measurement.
{"formula": "Pt4Ga3Ge", "space_group": "Pm", "property": "orbital make-up of the electronic states", "method": {"name": "r²SCAN, with Löwdin's projections of the states", "program": "our DFT code", "known_error": "In our tests on 61 crystals, our DFT code and VASP agreed within 0.05 eV on a centre and 1 point on a share nine times in ten, but another choice of orbitals often changes a share by 10 to 60% of itself, and typically moves a centre by 0.1 eV, or by 0.3 for an early metal's d and 0.7 for a metal's p."}, "notes": ["Our DFT code projects the states on free atoms' orbitals, made orthogonal by Löwdin's method, and our own script averages over energy, so counts and shares are approximate.", "A shell's centre is the mean energy of the middle 80% of its filled states, over all its element's atoms, and its marks are the means around their 10% and 90% points. Its count includes its share of the bonds, so a formally empty shell has one too.", "Energies are from the Fermi level, and states are counted down to −12 eV, or −17 for Ga 4s, Ga 4p, Ge 4s and Ge 4p. A shell may have gaps between its marks, so its centre is a mean and needn't be a level. Weight in a distant band can pull a mark far out, and the centre too.", "Densities of states are of both spins, and are converged to about 5%, except beside narrow peaks and in dips. Those at the Fermi level are averaged over about 0.1 eV, so beside a steep edge they take in its tail.", "The rest of the states lies in shells that aren't named, such as most elements' outer s, or in no orbital, as between the atoms. Most metals' empty p shells aren't projected on, so their neighbours' counts and shares take in part of that weight.", "These states are calculated without spin–orbit coupling, which would split Pt 5d."], "structure": {"cell": {"a": 5.553, "b": 3.686, "c": 6.372, "beta": 90.06}, "sites": [["Pt", "1a", 0, 0, 0], ["Pt", "1a", 0.4983, 0, 0.0808], ["Pt", "1b", 0.0121, 0.5, 0.5768], ["Pt", "1b", 0.5099, 0.5, 0.4954], ["Ga", "1a", 0.3124, 0, 0.7082], ["Ga", "1a", 0.8057, 0, 0.3732], ["Ga", "1b", 0.6999, 0.5, 0.867], ["Ge", "1b", 0.1988, 0.5, 0.2084]], "relaxed_in": "r²SCAN", "starting_structure": "a guess, made by putting other elements into another crystal's structure, and relaxing or resizing it with learned potentials"}, "values": {"filled_shells": {"Pt 5d": {"electrons_per_atom": 8.9, "centre_eV": -3.76, "lower_mark_eV": -6.0, "upper_mark_eV": -2.0}, "Ga 4s": {"electrons_per_atom": 1.2, "centre_eV": -6.9, "lower_mark_eV": -9.5, "upper_mark_eV": -1.7}, "Ga 4p": {"electrons_per_atom": 2.1, "centre_eV": -4.06, "lower_mark_eV": -8.4, "upper_mark_eV": -0.6}, "Ge 4s": {"electrons_per_atom": 1.4, "centre_eV": -9.16, "lower_mark_eV": -11.3, "upper_mark_eV": -2.3}, "Ge 4p": {"electrons_per_atom": 2.6, "centre_eV": -4.35, "lower_mark_eV": -7.6, "upper_mark_eV": -0.7}}, "states_at_the_fermi_level_per_eV_per_atom": 0.31, "mean_states_per_eV_per_atom_in_ranges_from_the_fermi_level": {"−1.5 to 0 eV": 0.36, "−0.3 to 0 eV": 0.35, "0 to 0.3 eV": 0.28, "0 to 1.5 eV": 0.27}, "shares_at_the_fermi_level_percent": {"Ga 4p": 37, "Pt 5d": 30, "Ge 4p": 16, "Ga 4s": 7, "Ge 4s": 2, "the rest": 8}, "states_at_the_fermi_level_per_eV_per_atom_of_its_element": {"Pt 5d": 0.18, "Ga 4s": 0.057, "Ga 4p": 0.31, "Ge 4s": 0.06, "Ge 4p": 0.39}}, "ground_state": {"method": "r²SCAN", "program": "our DFT code", "energy_above_hull_meV_per_atom": 1, "magnetic_order": "none"}, "notes_on_the_results": {"notes": ["Within 1.5 eV of the Fermi level the density of states, per eV and atom and averaged over about 0.1 eV, is highest (0.41) at −1.20 eV. Within 1.5 eV of the Fermi level it is lowest (0.20) at +0.45 eV."]}, "run_times": {"this_property": ["Our DFT code, r²SCAN single point with density of states (8 atoms, 420 k-points, 2,376-point k-mesh for the density of states): 63 s on 16 vCPUs (AMD EPYC)."]}}